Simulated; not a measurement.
{"formula": "La8Sn3Sb3", "space_group": "C2", "property": "magnetic ground state among collinear orders", "method": {"name": "r²SCAN+rVV10", "program": "dft", "known_error": "On metals with no moment on V to Ni or in an f shell in our tests, it told rightly whether a magnet has a net moment or is an antiferromagnet in 4 of 7, gave moments to 7 of 18 that have no magnetic order, and made weak magnets' moments several times too large. Its competing phases and elements may have used any of our builds. Put on one zero, their energies agreed within 0.13 meV per atom in nine of ten, but about one magnetic run in fifty ended in another state."}, "notes": ["The moments are spins alone, and a site's is that within a sphere whose radius is about 0.4 of its atom's shortest bond.", "A label such as La1 counts that element's sites, in the structure's order.", "The polarisation is averaged over about 0.1 eV.", "The values leave out spin–orbit coupling."], "caution": "Some of these results are doubtful; see the notes after them.", "values": {"magnetic_order": "ferromagnetic", "kind_of_order_is_decided_in_this_method": false, "net_moment_μB_per_formula_unit": 1.86, "magnetisation_T": 0.047, "site_moments_μB": {"La1": 0.1, "La2": 0.1, "La3": 0.1, "La4": 0.1}, "spin_polarisation_at_fermi_level_percent": 4, "list_of_orders": [{"order": "parallel spins", "energy_meV_per_magnetic_atom": 0}, {"order": "no moments", "energy_meV_per_magnetic_atom": 2.1}]}, "structure": {"cell": {"a": 13.771, "b": 9.737, "c": 9.725, "beta": 134.95}, "sites": [["La", "4c", 0.0696, 0, 0.7502], ["La", "4c", 0.0714, 0.3582, 0.8912], ["La", "4c", 0.1786, 0.7497, 0.2494], ["La", "4c", 0.1789, 0.6105, 0.6092], ["Sn", "2a", 0, 0.0552, 0], ["Sn", "4c", 0.1246, 0.6793, 0.8753], ["Sb", "2b", 0, 0.3038, 0.5], ["Sb", "4c", 0.2492, 0.4297, 0.3744]], "relaxed_in": "r²SCAN+rVV10", "starting_structure": "a guess, made by putting other elements into another crystal's structure, and relaxing or resizing it with learned potentials"}, "ground_state": {"method": "r²SCAN+rVV10", "program": "dft", "energy_above_hull_meV_per_atom": 1}, "notes_on_the_results": {"notes": ["By their coarse meshes of k-points, the list's energies can be several meV off.", "The magnetic order is undecided, since the lowest states are too close to rank with confidence. One of them has no moments, and the values are for another. DFT often gives a metal weak moments that the real one lacks, so this one's may not be real.", "This is the lowest state found from 11 collinear starts. The list's distances and energies, per La, are from rougher runs with fewer k-points, on the structure relaxed from parallel spins. With the full k-points, and relaxed only where that promised a gain, the best other state lies 1.2 meV per La higher.", "Its states at the Fermi level have no value with spin–orbit coupling, since the ground state and the further runs with it and without it don't all have the same net moment, which may or may not be the coupling's doing."]}}